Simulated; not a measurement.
{"material": "I-42m Cu₂CdGeTe₄(110) on I-42d SiO₂(100)", "family": "junctions of semiconductors and insulators", "design": {"substrate": "SiO2 I-42d", "film": "Cu2CdGeTe4", "fit": 1}, "method": "One abrupt interface between two stoichiometric slabs in vacuum, at 0 K, with the film strained to the substrate. Indices are on the axes of each space group's standard setting. Each crystal was relaxed beforehand in r²SCAN+rVV10 in VASP. The learned potential PET-MAD ranked its faces and endings, and with D3 chose the arrangement, and but for magnetic metals and some other magnets set the film's thinning and inner displacements and each slab's far face, which DFT holds as they are. r²SCAN+rVV10 in our DFT code (PAW, 480 eV, dipole correction) relaxed up to 6 Å on each side of the interface, and the same atoms of each slab alone, for up to three pairs of endings. The values are those of the pair with the highest work of separation less the cost of its two cuts, which is the potential's less what the bare slabs gain in DFT. That pair's bare substrate is then looked up in a table, made once beforehand, of the slabs that this library's calculations relaxed for the same cut of that face. The lowest in the same cell and on the same k-mesh is taken, unless one on another mesh, or in a smaller cell that tiles this one, is clearly lower. Any with more paired anions is passed over. The table's slab is run as it stands, in this cell and on this k-mesh, and here it's 1.06 J/m² lower than the search's own. So the work of separation, the substrate's bare levels and the dipole are that slab's. The bare film is the search's own, and may not be its lowest. The film is then joined to that slab again, as it is wherever under 0.5 J/m² of work is left. On that build the new cell ends 0.19 J/m² above the first, so the first is reported, with none of its values from that build. The field that carries the joined cell's band edges to the interface is still fitted with the search's own slab. Band edges are those of the unstrained bulk crystals in HSE06, plus any spin–orbit shift, lined up by the atoms' potentials in each slab's middle, and followed to the interface along any field there. The spin–orbit shifts of Cu₂CdGeTe₄ are HSE06's own, on that build. They're how far the whole zone's edges move, against the mean potential, when the coupling is turned on.", "check_against_measurements": {"summary": "The valence offsets were compared with published measurements on 103 pairs, whatever face was measured, and the conduction offsets on 40, many of them derived from measured gaps. They were 0.91 and 0.93 eV off (root mean square). Half of the valence offsets were within 0.38 eV, but 19 missed by over 1 eV, and the worst by 3.9 eV. Sorted afterwards, those with a face that is said to be made neutral by a partly filled plane, or with a warning of a field, did no better than predicting no change, and those with a gap of over 6 eV were about 1.2 eV off. The work and the dipole are unchecked. About a fifth of the library was added after this comparison: most of its magnets, ordered alloys and semimetals, every crystal of over 24 atoms, and those with Pr, Nd or a noble gas.", "properties": {"valence offset": {"bar": "missed, with a mean error in a change of 0.92 eV, against a bar of 0.35 and 1.76 for predicting no change", "least_change_taken_as_resolved": "0.95 eV"}, "conduction offset": {"bar": "missed, with a mean error in a change of 0.70 eV, against a bar of 0.35 and 1.42 for predicting no change", "least_change_taken_as_resolved": "0.95 eV"}}}, "known_limit": "Our DFT code often warns that a k-mesh, which is shifted off Γ, lacks the crystal's symmetry. For 107 bulk crystals with that warning, the HSE06 gaps were within 0.1 eV of VASP's. Its effect on the slabs is untested.", "warnings": ["Nothing tests how far the two crystals would react in time, or whether this interface could be grown. Other faces, endings or oxygen contents can give very different values."], "caution": "Some of these results are doubtful; see the notes after them.", "substrate": {"formula": "SiO2", "space_group": "I-42d", "lattice_lengths_A": [4.886, 4.886, 7.298], "face": "(100)", "cells_in_the_ending": 1, "outer_planes_before_relaxing": "O, O at 0.7 Å, Si₂ at 1.2 Å, O at 1.7 Å (the cut goes through a plane of O₂, and leaves it partly filled, with O)", "on_the_relaxed_bare_face": "each element's outermost atom lies at a depth of 0.0 Å for O and 1.2 Å for Si", "hse06_gap_eV": 7.83, "r2scan_rvv10_gap_without_spin_orbit_coupling_eV": 6.53, "spin_orbit_coupling_included": false, "bare_ionisation_energy_eV": 9.82, "bare_electron_affinity_eV": 1.99}, "film": {"formula": "Cu2CdGeTe4", "space_group": "I-42m", "lattice_lengths_A": [6.153, 6.153, 11.938], "face": "(110)", "cells_in_the_ending": 1, "outer_planes_before_relaxing": "CuTe, CdGeTe₂ at 2.2 Å (the cut goes through a plane of Cu₂Te₂, and leaves it partly filled, with CuTe)", "on_the_relaxed_bare_face": "each element's outermost atom lies at a depth of 0.0 Å for Te, 0.9 Å for Cu, 2.1 Å for Ge and 2.7 Å for Cd", "note": "The lattice lengths are the unstrained crystal's, and the bare levels the strained film's.", "hse06_gap_eV": 0.45, "r2scan_rvv10_gap_without_spin_orbit_coupling_eV": 0.16, "spin_orbit_coupling_included": true, "bare_ionisation_energy_eV": 5.11, "bare_electron_affinity_eV": 4.66}, "fit": "2 cells of Cu₂CdGeTe₄(110) on 3 of SiO₂(100), with [1-10] along [011], in 107.0 Å² and 240 atoms; the film is strained by +4.2% and −1.2% in the plane and −1.3% along its normal", "values": {"valence_offset_eV": 4.11, "conduction_offset_eV": -3.27, "work_of_separation_J_per_m2": 0.39, "shortest_distance_across_A": 1.86, "interface_dipole_eV": -0.6, "alignment": "straddling (type I), with the lower conduction edge in Cu₂CdGeTe₄ and the higher valence edge in Cu₂CdGeTe₄"}, "standard_errors": {}, "definitions": {"valence_offset_eV": "The film's valence edge less the substrate's.", "conduction_offset_eV": "The film's conduction edge less the substrate's.", "work_of_separation_J_per_m2": "The energy to part the interface into two relaxed slabs, with the film still strained.", "shortest_distance_across_A": "The shortest distance between an atom of the substrate and one of the film.", "interface_dipole_eV": "How far joining raises the film's levels against the substrate's, from where a common vacuum level puts them."}, "search": ["the learned potential PET-MAD, with D3's dispersion, relaxed 32 placings, and has a work of separation of 1.40 J/m² for this one, against its own bare slabs", "SiO₂ ends, before relaxing and in one cell of its face, in O, O at 0.7 Å, Si₂ at 1.2 Å, O at 1.7 Å (the cut goes through a plane of O₂, and leaves it partly filled, with O)", "Cu₂CdGeTe₄ ends, before relaxing and in one cell of its face, in CuTe, CdGeTe₂ at 2.2 Å (the cut goes through a plane of Cu₂Te₂, and leaves it partly filled, with CuTe)"], "other_endings": [], "bonding": "shortest distance across 1.86 Å (Cu–O, the film's atom first); contacts within 1.17 times their covalent radii and 0.7 Å of both atoms' shortest: Cu–O 1.9 per nm² at 1.86–1.94 Å, Cd–O 1.9 per nm² at 2.10–2.21 Å, Te–Si 2.8 per nm² at 2.51–2.71 Å", "structure": {"cell_A": [[4.886, 7.298, 0.0], [-9.771, 7.298, 0.0], [0.0, 0.0, 60.48]], "symbols": "O O Si Si O O O O Si Si O O O O Si Si O O O O Si Si O O O O Si Si O O O O Si Si O O O O Si Si O O O O Si Si O O O O Si Si O O O O Si Si O O O O Si Si O O O O Si Si O O O O Si Si O O O O Si Si O O O O Si Si O O O O Si Si O O O O Si Si O O O O Si Si O O O O Si Si O O O O Si Si O O O O Si Si O O O O Si Si O O O O Si Si O O O O Si Si O O Cu Te Cd Ge Te Te Te Cu Cu Te Cd Ge Te Te Te Cu Cu Te Cd Ge Te Te Te Cu Cu Te Cd Ge Te Te Te Cu Cu Te Cd Ge Te Te Te Cu Cu Te Cd Ge Te Te Te Cu Cu Te Cd Ge Te Te Te Cu Cu Te Cd Ge Te Te Te Cu Cu Te Cd Ge Te Te Te Cu Cu Te Cd Ge Te Te Te Cu Cu Te Cd Ge Te Te Te Cu Cu Te Cd Ge Te Te Te Cu", "substrate_atoms": 144, "positions_from_the_learned_potential_A": [[-0.8, 8.05, 7.46], [-3.82, 10.04, 8.14], [-5.05, 8.93, 8.52], [-2.72, 10.58, 9.1], [-1.26, 10.05, 9.25], [-3.02, 11.89, 9.92], [-4.34, 8.31, 9.9], [-6.03, 6.36, 10.58], [-7.28, 5.53, 11.13], [-4.84, 7.34, 11.08], [-8.48, 6.47, 11.62], [-0.53, 8.21, 12.32], [-1.92, 11.85, 12.32], [-3.66, 10.03, 13.02], [-0.0, 9.12, 13.55], [-2.44, 10.95, 13.55], [-1.22, 10.03, 14.08], [-2.97, 11.86, 14.77], [-4.36, 8.21, 14.77], [-6.11, 6.39, 15.47], [-2.44, 12.77, 15.99], [-4.89, 7.3, 15.99], [-3.66, 13.68, 16.52], [-0.53, 8.21, 17.21], [-1.92, 11.86, 17.21], [-3.66, 10.03, 17.91], [-0.0, 9.12, 18.44], [-2.44, 10.95, 18.44], [-1.22, 10.03, 18.96], [-2.97, 11.86, 19.66], [-4.36, 8.21, 19.66], [-6.11, 6.39, 20.35], [-2.44, 12.77, 20.88], [-4.89, 7.3, 20.88], [-8.55, 6.39, 21.41], [-0.52, 8.23, 22.11], [-1.94, 11.91, 22.16], [-3.69, 10.17, 23.0], [0.01, 9.27, 23.2], [-2.42, 11.07, 23.44], [-1.19, 10.09, 23.86], [-2.75, 12.0, 24.72], [-4.36, 8.17, 24.54], [-6.03, 6.52, 25.74], [-7.26, 5.51, 26.09], [-4.65, 7.32, 25.86], [-8.56, 6.44, 26.44], [-2.03, 11.84, 27.32], [-5.68, 8.05, 7.46], [1.07, 2.74, 8.14], [-0.17, 1.63, 8.52], [2.17, 3.28, 9.1], [-6.15, 10.05, 9.25], [1.86, 4.59, 9.92], [0.54, 1.02, 9.9], [3.74, 6.36, 10.58], [2.49, 5.53, 11.13], [-9.73, 7.34, 11.08], [1.29, 6.47, 11.62], [-5.41, 8.21, 12.32], [2.97, 4.55, 12.32], [1.22, 2.74, 13.02], [-4.89, 9.12, 13.55], [-7.33, 10.95, 13.55], [-6.11, 10.03, 14.08], [1.92, 4.56, 14.77], [0.53, 0.91, 14.77], [3.66, 6.39, 15.47], [2.44, 5.47, 15.99], [0.0, 0.0, 15.99], [1.22, 6.39, 16.52], [-5.41, 8.21, 17.21], [2.97, 4.56, 17.21], [1.22, 2.74, 17.91], [-4.89, 9.12, 18.44], [-7.33, 10.95, 18.44], [-6.11, 10.03, 18.96], [1.92, 4.56, 19.66], [0.53, 0.91, 19.66], [3.66, 6.39, 20.35], [2.44, 5.47, 20.88], [0.0, 0.0, 20.88], [1.23, 6.4, 21.43], [-5.34, 8.26, 22.1], [2.87, 4.48, 22.1], [1.21, 2.52, 22.91], [-4.89, 9.16, 23.36], [2.37, 3.56, 23.33], [-6.15, 10.01, 23.9], [1.77, 4.5, 24.5], [0.19, 0.7, 24.62], [3.68, 5.87, 25.58], [2.25, 5.12, 25.92], [4.72, 7.06, 25.88], [1.18, 6.41, 26.11], [2.19, 4.15, 27.13], [-0.8, 0.76, 7.46], [1.07, 10.04, 8.14], [-0.17, 8.93, 8.52], [-2.72, 3.28, 9.1], [-1.26, 2.75, 9.25], [-3.02, 4.59, 9.92], [0.54, 8.31, 9.9], [-1.14, 6.36, 10.58], [-2.4, 5.53, 11.13], [0.04, 7.34, 11.08], [-3.59, 6.47, 11.62], [-0.53, 0.91, 12.32], [-1.92, 4.55, 12.32], [1.22, 10.03, 13.02], [-0.0, 1.82, 13.55], [-2.44, 3.65, 13.55], [-1.22, 2.74, 14.08], [-2.97, 4.56, 14.77], [0.53, 8.21, 14.77], [-1.22, 6.39, 15.47], [-2.44, 5.47, 15.99], [-0.0, 7.3, 15.99], [-3.66, 6.39, 16.52], [-0.53, 0.91, 17.21], [-1.92, 4.56, 17.21], [1.22, 10.03, 17.91], [-0.0, 1.82, 18.44], [-2.44, 3.65, 18.44], [-1.22, 2.74, 18.96], [-2.97, 4.56, 19.66], [0.53, 8.21, 19.66], [-1.22, 6.39, 20.35], [-2.44, 5.47, 20.88], [-0.0, 7.3, 20.88], [-3.67, 6.37, 21.42], [-0.6, 0.85, 22.11], [-1.81, 4.57, 22.06], [-3.68, 2.87, 22.64], [-0.1, 1.7, 23.38], [-2.41, 3.67, 23.24], [-1.29, 2.68, 23.83], [-2.92, 4.63, 24.43], [0.7, 8.43, 24.47], [-1.29, 6.73, 24.77], [-2.2, 5.53, 25.56], [0.17, 7.13, 25.18], [-3.43, 6.35, 26.24], [-1.16, 4.86, 26.5], [-6.96, 6.77, 52.16], [0.62, 4.53, 53.02], [-2.8, 7.04, 50.29], [1.9, 3.95, 50.9], [-0.47, 8.53, 50.71], [-2.85, 4.41, 51.09], [0.57, 4.85, 48.79], [-4.3, 11.24, 48.78], [-6.65, 7.42, 48.67], [-4.35, 8.57, 48.54], [1.87, 3.81, 46.53], [-3.0, 7.5, 46.53], [-2.83, 4.83, 46.53], [-0.49, 8.25, 46.53], [-4.33, 8.53, 44.5], [-6.66, 7.48, 44.37], [-4.22, 11.13, 44.4], [0.55, 4.89, 44.27], [-3.01, 7.46, 42.23], [1.88, 3.85, 42.24], [-0.38, 8.48, 42.24], [-2.94, 4.6, 42.24], [0.56, 4.88, 40.21], [-4.22, 11.13, 40.08], [-6.67, 7.48, 40.1], [-4.33, 8.54, 39.98], [1.87, 3.81, 37.94], [-3.0, 7.5, 37.95], [-2.83, 4.83, 37.94], [-0.49, 8.25, 37.94], [-4.33, 8.53, 35.91], [-6.66, 7.48, 35.78], [-4.22, 11.13, 35.81], [0.55, 4.89, 35.68], [-3.01, 7.46, 33.65], [1.88, 3.85, 33.65], [-0.38, 8.48, 33.65], [-2.94, 4.6, 33.65], [0.54, 4.88, 31.51], [-4.14, 11.11, 31.56], [-6.62, 7.52, 31.54], [-4.28, 8.55, 31.49], [-0.85, 11.09, 29.12], [-3.05, 7.46, 29.42], [-3.05, 4.76, 29.42], [-0.58, 8.23, 29.07], [-4.69, 8.86, 27.85], [-1.5, 3.52, 27.75], [0.37, 6.77, 52.16], [-1.82, 11.82, 53.02], [4.53, 7.04, 50.29], [-0.54, 11.25, 50.9], [-7.79, 8.53, 50.71], [-5.3, 11.7, 51.09], [-1.88, 12.15, 48.79], [-1.86, 3.95, 48.78], [0.68, 7.42, 48.67], [2.97, 8.57, 48.54], [-0.57, 11.11, 46.53], [4.32, 7.5, 46.53], [-5.27, 12.13, 46.53], [-7.82, 8.25, 46.53], [3.0, 8.53, 44.5], [0.67, 7.48, 44.37], [-1.78, 3.83, 44.4], [-1.89, 12.19, 44.27], [4.31, 7.46, 42.23], [-0.56, 11.15, 42.24], [-7.71, 8.48, 42.24], [-5.38, 11.9, 42.24], [-1.88, 12.18, 40.21], [-1.78, 3.84, 40.08], [0.66, 7.48, 40.1], [3.0, 8.54, 39.98], [-0.57, 11.11, 37.94], [4.32, 7.5, 37.95], [-5.27, 12.13, 37.94], [-7.82, 8.25, 37.94], [3.0, 8.53, 35.91], [0.67, 7.48, 35.78], [-1.78, 3.83, 35.81], [-1.89, 12.19, 35.68], [4.31, 7.46, 33.65], [-0.56, 11.15, 33.65], [-7.71, 8.48, 33.65], [-5.38, 11.9, 33.65], [-1.85, 12.22, 31.61], [-1.81, 3.83, 31.47], [0.51, 7.53, 31.34], [2.89, 8.55, 31.48], [1.81, 3.72, 29.18], [4.53, 7.52, 29.72], [-5.34, 12.21, 29.6], [-7.69, 8.2, 29.35], [3.33, 8.4, 27.59], [-3.7, 11.18, 28.05]], "relaxed_positions_A": [[-0.8, 8.05, 7.46], [-3.82, 10.04, 8.14], [-5.05, 8.93, 8.52], [-2.72, 10.58, 9.1], [-1.26, 10.05, 9.25], [-3.02, 11.89, 9.92], [-4.34, 8.31, 9.9], [-6.03, 6.36, 10.58], [-7.28, 5.53, 11.13], [-4.84, 7.34, 11.08], [-8.48, 6.47, 11.62], [-0.53, 8.21, 12.32], [-1.92, 11.85, 12.32], [-3.66, 10.03, 13.02], [0.0, 9.12, 13.55], [-2.44, 10.95, 13.55], [-1.22, 10.03, 14.08], [-2.97, 11.86, 14.77], [-4.36, 8.21, 14.77], [-6.11, 6.39, 15.47], [-2.44, 12.77, 15.99], [-4.89, 7.3, 15.99], [-3.66, 13.68, 16.52], [-0.53, 8.21, 17.21], [-1.92, 11.86, 17.21], [-3.66, 10.03, 17.91], [0.0, 9.12, 18.44], [-2.44, 10.95, 18.44], [-1.22, 10.03, 18.96], [-2.97, 11.86, 19.66], [-4.36, 8.21, 19.66], [-6.11, 6.39, 20.35], [-2.44, 12.77, 20.88], [-4.89, 7.3, 20.88], [-8.55, 6.4, 21.41], [-0.45, 8.19, 22.16], [-1.93, 11.9, 22.13], [-3.73, 10.18, 22.92], [0.0, 9.21, 23.34], [-2.45, 11.05, 23.4], [-1.26, 10.07, 23.84], [-2.82, 12.01, 24.64], [-4.35, 8.14, 24.47], [-6.12, 6.57, 25.61], [-7.32, 5.53, 25.98], [-4.71, 7.31, 25.8], [-8.63, 6.42, 26.38], [-2.06, 11.87, 27.21], [-5.68, 8.05, 7.46], [1.07, 2.74, 8.14], [-0.17, 1.63, 8.52], [2.17, 3.28, 9.1], [-6.15, 10.05, 9.25], [1.86, 4.59, 9.92], [0.54, 1.02, 9.9], [3.74, 6.36, 10.58], [2.49, 5.53, 11.13], [-9.73, 7.34, 11.08], [1.29, 6.47, 11.62], [-5.41, 8.21, 12.32], [2.97, 4.55, 12.32], [1.22, 2.74, 13.02], [-4.89, 9.12, 13.55], [-7.33, 10.95, 13.55], [-6.11, 10.03, 14.08], [1.92, 4.56, 14.77], [0.53, 0.91, 14.77], [3.66, 6.39, 15.47], [2.44, 5.47, 15.99], [0.0, 0.0, 15.99], [1.22, 6.39, 16.52], [-5.41, 8.21, 17.21], [2.97, 4.56, 17.21], [1.22, 2.74, 17.91], [-4.89, 9.12, 18.44], [-7.33, 10.95, 18.44], [-6.11, 10.03, 18.96], [1.92, 4.56, 19.66], [0.53, 0.91, 19.66], [3.66, 6.39, 20.35], [2.44, 5.47, 20.88], [0.0, 0.0, 20.88], [1.23, 6.39, 21.4], [-5.38, 8.27, 22.07], [2.89, 4.48, 22.08], [1.22, 2.52, 22.85], [-4.9, 9.15, 23.33], [2.36, 3.57, 23.31], [-6.16, 10.0, 23.89], [1.72, 4.49, 24.45], [0.21, 0.7, 24.55], [3.61, 5.91, 25.47], [2.17, 5.18, 25.85], [4.67, 7.07, 25.8], [1.12, 6.42, 26.09], [2.23, 4.18, 27.05], [-0.8, 0.76, 7.46], [1.07, 10.04, 8.14], [-0.17, 8.93, 8.52], [-2.72, 3.28, 9.1], [-1.26, 2.75, 9.25], [-3.02, 4.59, 9.92], [0.54, 8.31, 9.9], [-1.14, 6.36, 10.58], [-2.4, 5.53, 11.13], [0.04, 7.34, 11.08], [-3.59, 6.47, 11.62], [-0.53, 0.91, 12.32], [-1.92, 4.55, 12.32], [1.22, 10.03, 13.02], [0.0, 1.82, 13.55], [-2.44, 3.65, 13.55], [-1.22, 2.74, 14.08], [-2.97, 4.56, 14.77], [0.53, 8.21, 14.77], [-1.22, 6.39, 15.47], [-2.44, 5.47, 15.99], [0.0, 7.3, 15.99], [-3.66, 6.39, 16.52], [-0.53, 0.91, 17.21], [-1.92, 4.56, 17.21], [1.22, 10.03, 17.91], [0.0, 1.82, 18.44], [-2.44, 3.65, 18.44], [-1.22, 2.74, 18.96], [-2.97, 4.56, 19.66], [0.53, 8.21, 19.66], [-1.22, 6.39, 20.35], [-2.44, 5.47, 20.88], [0.0, 7.3, 20.88], [-3.67, 6.38, 21.42], [-0.61, 0.88, 22.07], [-1.83, 4.52, 22.02], [-3.7, 2.84, 22.75], [-0.1, 1.73, 23.34], [-2.42, 3.68, 23.26], [-1.27, 2.71, 23.84], [-2.88, 4.74, 24.38], [0.58, 8.54, 24.71], [-1.37, 6.91, 25.01], [-2.22, 5.61, 25.57], [-0.03, 7.44, 25.73], [-3.57, 6.28, 26.26], [-1.23, 4.85, 26.51], [-6.88, 6.66, 52.11], [0.7, 4.42, 52.97], [-2.72, 6.94, 50.24], [1.98, 3.85, 50.84], [-0.39, 8.43, 50.66], [-2.77, 4.3, 51.04], [0.65, 4.75, 48.74], [-4.22, 11.14, 48.73], [-6.57, 7.32, 48.62], [-4.27, 8.46, 48.49], [1.95, 3.71, 46.48], [-2.92, 7.4, 46.48], [-2.75, 4.73, 46.48], [-0.41, 8.15, 46.48], [-4.25, 8.43, 44.45], [-6.58, 7.38, 44.32], [-4.14, 11.03, 44.34], [0.63, 4.78, 44.22], [-2.93, 7.36, 42.18], [1.96, 3.75, 42.19], [-0.3, 8.38, 42.18], [-2.86, 4.5, 42.18], [0.64, 4.78, 40.15], [-4.14, 11.03, 40.02], [-6.59, 7.38, 40.05], [-4.25, 8.43, 39.92], [1.95, 3.71, 37.89], [-2.92, 7.4, 37.89], [-2.75, 4.73, 37.89], [-0.41, 8.15, 37.89], [-4.25, 8.43, 35.86], [-6.58, 7.38, 35.73], [-4.14, 11.03, 35.76], [0.63, 4.78, 35.63], [-2.93, 7.36, 33.6], [1.96, 3.75, 33.6], [-0.3, 8.38, 33.6], [-2.86, 4.5, 33.6], [0.63, 4.72, 31.43], [-4.06, 11.06, 31.5], [-6.48, 7.45, 31.47], [-4.1, 8.5, 31.36], [-0.78, 11.11, 28.84], [-2.99, 7.47, 29.14], [-3.04, 4.78, 29.44], [-0.48, 8.23, 28.27], [-4.75, 8.89, 27.74], [-1.57, 3.58, 27.81], [0.45, 6.66, 52.11], [-1.74, 11.72, 52.97], [4.61, 6.94, 50.24], [-0.46, 11.15, 50.84], [-7.71, 8.43, 50.66], [-5.22, 11.6, 51.04], [-1.8, 12.05, 48.74], [-1.78, 3.84, 48.73], [0.75, 7.32, 48.62], [3.05, 8.46, 48.49], [-0.49, 11.01, 46.48], [4.4, 7.4, 46.48], [-5.19, 12.03, 46.48], [-7.74, 8.15, 46.48], [3.08, 8.43, 44.45], [0.74, 7.38, 44.32], [-1.7, 3.73, 44.34], [-1.81, 12.08, 44.22], [4.39, 7.36, 42.18], [-0.48, 11.05, 42.19], [-7.63, 8.38, 42.18], [-5.3, 11.79, 42.18], [-1.8, 12.08, 40.15], [-1.7, 3.73, 40.02], [0.74, 7.38, 40.05], [3.08, 8.43, 39.92], [-0.49, 11.01, 37.89], [4.4, 7.4, 37.89], [-5.19, 12.03, 37.89], [-7.74, 8.15, 37.89], [3.08, 8.43, 35.86], [0.74, 7.38, 35.73], [-1.7, 3.73, 35.76], [-1.81, 12.08, 35.63], [4.39, 7.36, 33.6], [-0.48, 11.05, 33.6], [-7.63, 8.38, 33.6], [-5.3, 11.79, 33.6], [-1.74, 12.11, 31.49], [-1.75, 3.8, 31.44], [0.99, 7.16, 31.8], [3.02, 8.54, 31.42], [1.86, 3.64, 29.04], [4.57, 7.45, 29.62], [-5.31, 12.15, 29.56], [-7.64, 8.12, 29.29], [3.37, 8.45, 27.52], [-3.73, 11.18, 27.94]], "largest_force_eV_per_A": 0.048}, "notes_on_the_results": {"warnings": ["The slab of SiO₂ carries a field, by which its levels are put 0.13 eV higher at the interface than in its middle. The values are less sure for that.", "Alone, the slab of SiO₂ has states deep in its gap, as a face that isn't fully reconstructed does. Its bare levels, the dipole and the work may therefore be far from a real surface's, and so may the line-up where the crystals hardly bond.", "Cu₂CdGeTe₄'s bare levels, and so the dipole, are those of its partly filled plane, and may be far from a real surface's. So may the line-up, where the crystals hardly bond.", "Alone, the slab of SiO₂ has rearranged, moving an atom of O by 2.1 Å. Its bare levels are that slab's, and the work is measured against it.", "The comparison with measurements had each search's own bare slabs and joined cell, so it doesn't test a work that is found this way.", "The comparison with measurements had no search of the whole zone, and took every spin–orbit shift from r²SCAN, so it doesn't test how the edges of Cu₂CdGeTe₄ are found here."]}, "run_times": ["structure search with the learned potential PET-MAD and D3 (240 atoms): 641 s on 16 vCPUs (AMD EPYC).", "r²SCAN+rVV10 potentials and edges of a bulk crystal in our DFT code, 2 runs (6 to 8 atoms): 6 to 7 s each on 16 vCPUs (AMD EPYC).", "HSE06 band edges of a bulk crystal in our DFT code, 2 runs (6 to 8 atoms): 8 to 37 s each on 16 vCPUs (AMD EPYC).", "r²SCAN+rVV10 relaxation of a slab in our DFT code, 3 runs (96 to 240 atoms): 141 to 1,366 s each on 16 vCPUs (AMD EPYC).", "r²SCAN+rVV10 single point of a slab in our DFT code, 3 runs (96 to 240 atoms): 141 to 868 s each on 16 vCPUs (AMD EPYC).", "r²SCAN+rVV10 single point of the table's slab in our DFT code (144 atoms): 62 s on 16 vCPUs (AMD EPYC).", "r²SCAN+rVV10 single point of a slab in our DFT code, 2 runs (240 atoms): 409 to 464 s each on 32 vCPUs (Intel Xeon).", "r²SCAN+rVV10 single point of a slab in our DFT code, 2 runs (96 to 144 atoms): 197 to 320 s each on 16 vCPUs (Intel Xeon).", "potentials and band edges of a bulk crystal in our DFT code, in r²SCAN+rVV10, 2 runs (6 to 8 atoms): 9 to 16 s each on 16 vCPUs (AMD EPYC, Intel Xeon).", "search of a film's placings with the learned potential PET-MAD and D3 (240 atoms): 154 s on 16 vCPUs (AMD EPYC).", "r²SCAN+rVV10 relaxation of a slab in our DFT code (240 atoms): 342 s on 32 vCPUs (AMD EPYC).", "HSE06 band edges of SiO₂, at listed points and over the zone, in our DFT code (6 atoms): 9 s on 16 vCPUs (AMD EPYC).", "HSE06 band edges of Cu₂CdGeTe₄, at listed points and over the zone, in our DFT code (8 atoms): 32 s on 16 vCPUs (AMD EPYC).", "HSE06 band edges of Cu₂CdGeTe₄ over the zone, without and with spin–orbit coupling, each started from r²SCAN, in our DFT code (8 atoms): 765 s on 16 vCPUs (Intel Xeon)."]}